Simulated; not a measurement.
{"material": "P2₁/m Nb₂Se₃(10-1) on P2₁2₁2₁ As₂O₅(101)", "family": "metals on semiconductors and insulators", "design": {"substrate": "As2O5", "film": "Nb2Se3", "fit": 1}, "method": "One abrupt interface between two stoichiometric slabs in vacuum, at 0 K, with the film strained to the substrate. Indices are on the axes of each space group's standard setting. Each crystal was relaxed beforehand in r²SCAN+rVV10 in VASP. The learned potential PET-MAD ranked its faces and endings, and with D3 chose the arrangement, and but for magnetic metals and some other magnets set the film's thinning and inner displacements and each slab's far face, which DFT holds as they are. r²SCAN+rVV10 in our DFT code (PAW, 480 eV, dipole correction) relaxed up to 6 Å on each side of the interface, and the same atoms of each slab alone, for up to three pairs of endings. The values are those of the pair with the highest work of separation less the cost of its two cuts, which is the potential's less what the bare slabs gain in DFT. Band edges are those of the unstrained bulk crystals in HSE06, plus any spin–orbit shift from r²SCAN in VASP, lined up by the atoms' potentials in each slab's middle, and followed to the interface along any field there.", "check_against_measurements": {"summary": "The barriers were compared with published measurements on 249 pairs, whatever face was measured and with a pair's two barriers related by its measured gap, and were 0.45 eV off for electrons and 0.53 for holes (root mean square), with the largest misses on wide gaps. Their differences between two substrates under one metal beat predicting none, though for electrons only narrowly without the gaps of over 5 eV, but those between two metals on one substrate didn't: they were 0.44 eV off against 0.38, though 70% of those measured at 0.2 eV or more had the right sign. The works were compared with those of 62 pairs, mostly from liquid drops on ceramics or glass and then raised by 28% (the median by which the solid metals' calculated surface energies exceed their liquids' measured surface tensions), and were 0.76 J/m² too high on average, most of all on nitrides, SiC and diamond, and their differences were worse than predicting none (1.04 against 0.54 J/m²). The dipole is unchecked. Where two metals' barriers were calculated to differ by 0.65 eV or more, the measured difference was typically a third of that, so a ranking of metals is the calculation's, and may not hold in real contacts. The 25 electron barriers that were calculated at 0.6 eV or less, with 1.5 eV or more for holes, were 0.5 eV too low on average. About a fifth of the library was added after this comparison: most of its magnets, ordered alloys and semimetals, every crystal of over 24 atoms, and those with Pr, Nd or a noble gas. Eleven electron barriers with those metals, seven of them Cr's, were then 0.77 eV off, or 0.43 without Cr on BN, which was 2.2 eV too low. Three more were stopped unfinished.", "properties": {"electron barrier": {"bar": "missed, with an error in a change of substrate of 0.63 eV, against a bar of 0.40 and 1.31 for predicting no change", "least_change_taken_as_resolved": "0.65 eV"}, "hole barrier": {"bar": "missed, with an error in a change of substrate of 0.80 eV, against a bar of 0.40 and 1.71 for predicting no change", "least_change_taken_as_resolved": "0.8 eV"}}, "failed": {"a barrier's change between two metals on one substrate": "an error of 0.44 eV, against a bar of 0.40 and 0.38 for predicting no change", "work of separation": "an error in a change of 1.04 J/m², against a bar of 0.45 and 0.54 for predicting no change"}}, "known_limit": "Against measurements of liquid metals on crystals with a gap, this method's works of separation did worse than predicting no change. They are those of ideal, clean faces, and can be many times the measured ones, above all on diamond, SiC and nitrides.", "warnings": ["Only those faces of As₂O₅ that have small cells were tried, so it may have one of lower energy.", "Nothing tests how far the two crystals would react in time, or whether this interface could be grown. Other faces, endings or oxygen contents can give very different values."], "caution": "Some of these results are doubtful; see the notes after them.", "substrate": {"formula": "As2O5", "space_group": "P2_12_12_1", "lattice_lengths_A": [4.635, 8.477, 8.655], "face": "(101)", "cells_in_the_ending": 1, "outer_planes_before_relaxing": "As, O₃ at 0.6 Å, AsO₄ at 1.2 Å, AsO₂ at 1.5 Å (the cut goes through a plane of As₂, and leaves it partly filled, with As)", "on_the_relaxed_bare_face": "each element's outermost atom lies at a depth of 0.0 Å for As and 0.2 Å for O", "hse06_gap_eV": 3.79, "r2scan_rvv10_gap_without_spin_orbit_coupling_eV": 2.52, "spin_orbit_coupling_included": true, "bare_ionisation_energy_eV": 8.99, "bare_electron_affinity_eV": 5.2}, "film": {"formula": "Nb2Se3", "space_group": "P2_1/m", "lattice_lengths_A": [6.554, 3.453, 9.237], "face": "(10-1)", "cells_in_the_ending": 1, "outer_planes_before_relaxing": "Se₂, NbSe at 0.6 Å, Nb₂ at 1.8 Å, NbSe at 3.1 Å", "on_the_relaxed_bare_face": "each element's outermost atom lies at a depth of 0.0 Å for Se and 1.0 Å for Nb", "note": "The lattice lengths are the unstrained crystal's, and the bare levels the strained film's.", "bare_work_function_eV": 4.86}, "fit": "5 cells of Nb₂Se₃(10-1) on 2 of As₂O₅(101), with [101] along [10-1], in 166.5 Å² and 380 atoms; the film is strained by −1.5% and −1.8% in the plane and +1.3% along its normal", "values": {"electron_barrier_eV": 1.86, "hole_barrier_eV": 1.93, "work_of_separation_J_per_m2": 0.81, "shortest_distance_across_A": 1.93, "interface_dipole_eV": -2.2}, "standard_errors": {}, "definitions": {"electron_barrier_eV": "The substrate's conduction edge less the Fermi level.", "hole_barrier_eV": "The Fermi level less the substrate's valence edge.", "work_of_separation_J_per_m2": "The energy to part the interface into two relaxed slabs, with the film still strained.", "shortest_distance_across_A": "The shortest distance between an atom of the substrate and one of the film.", "interface_dipole_eV": "How far joining raises the film's levels against the substrate's, from where a common vacuum level puts them."}, "search": ["the learned potential PET-MAD, with D3's dispersion, relaxed 32 placings, and has a work of separation of 1.00 J/m² for this one", "As₂O₅ ends, before relaxing and in one cell of its face, in As, O₃ at 0.6 Å, AsO₄ at 1.2 Å, AsO₂ at 1.5 Å (the cut goes through a plane of As₂, and leaves it partly filled, with As)", "Nb₂Se₃ ends, before relaxing and in one cell of its face, in Se₂, NbSe at 0.6 Å, Nb₂ at 1.8 Å, NbSe at 3.1 Å"], "other_endings": [], "bonding": "shortest distance across 1.93 Å (Nb–O, the film's atom first); contacts within 1.17 times their covalent radii and 0.7 Å of both atoms' shortest: Nb–O 1.2 per nm² at 1.93–1.98 Å, Nb–As 1.2 per nm² at 2.75–2.76 Å", "structure": {"cell_A": [[0.0, 9.818, 0.0], [-16.954, 0.0, 0.0], [0.0, 0.0, 46.08]], "symbols": "As O O O O O As O O O O As O As As O As O O O O As O O O O O As As O O O O O As O O O O As O As As O As O O O O As O O O O O As As O O O O O As O O O O As O As As O As O O O O As O O O O O As As O O O O O As O O O O As O As As O As O O O O As O O O O O As As O O O O O As O O O O As O As As O As O O O O As O O O O O As As O O O O O As O O O O As O As As O As O O O O As O O O O O As As O O O O O As O O O O As O As As O As O O O O As O O O O O As As O O O O O As O O O O As O As As O As O O O O As O O O O O As As O O O O O As O O O O As O As As O As O O O O As O O O O O As As O O O O O As O O O O As O As As O As O O O O As O O O O O As Se Se Se Nb Nb Nb Nb Se Se Se Se Se Se Nb Nb Nb Nb Se Se Se Se Se Se Nb Nb Nb Nb Se Se Se Se Se Se Nb Nb Nb Nb Se Se Se Se Se Se Nb Nb Nb Nb Se Se Se Se Se Se Nb Nb Nb Nb Se Se Se Se Se Se Nb Nb Nb Nb Se Se Se Se Se Se Nb Nb Nb Nb Se Se Se Se Se Se Nb Nb Nb Nb Se Se Se Se Se Se Nb Nb Nb Nb Se Se Se", "substrate_atoms": 280, "positions_from_the_learned_potential_A": [[-7.07, 9.42, 7.09], [-6.66, 1.32, 7.41], [-3.2, 8.39, 7.43], [-0.84, 3.14, 7.51], [-4.24, 0.94, 8.18], [-0.03, 9.27, 8.17], [-5.54, 2.11, 8.53], [-5.95, 8.62, 8.23], [-6.58, 3.56, 8.43], [-2.08, 6.06, 8.5], [-3.52, 5.98, 8.61], [-4.25, 9.03, 8.46], [-4.14, 3.25, 8.56], [-8.32, 3.44, 8.72], [-3.87, 4.56, 9.61], [-8.42, 4.98, 9.51], [-0.25, 8.95, 9.84], [-8.37, 2.15, 9.91], [-5.76, 1.59, 10.14], [-2.38, 4.34, 10.34], [-1.86, 9.4, 10.08], [-1.33, 5.91, 10.19], [-4.3, 8.7, 10.15], [-0.08, 7.29, 10.16], [-5.17, 4.87, 10.62], [-7.53, 9.67, 10.78], [-2.63, 6.9, 10.95], [-7.23, 1.68, 11.2], [-2.94, 8.61, 11.37], [-6.94, 3.38, 11.74], [-3.35, 0.58, 11.79], [-0.87, 5.35, 11.86], [-4.28, 2.95, 12.18], [-0.22, 1.6, 12.27], [-5.53, 4.28, 12.41], [-6.17, 0.93, 12.51], [-6.58, 5.79, 12.46], [-1.56, 8.71, 12.52], [-4.21, 8.07, 12.58], [-4.52, 1.35, 12.71], [-4.06, 5.24, 12.95], [-8.2, 5.74, 12.99], [-3.96, 6.77, 13.66], [-8.29, 7.27, 13.7], [-0.28, 1.34, 13.94], [-8.44, 4.42, 14.04], [-5.79, 3.81, 14.12], [-2.33, 6.72, 14.16], [-1.91, 1.79, 14.18], [-1.29, 8.24, 14.25], [-4.42, 1.1, 14.38], [-0.04, 9.55, 14.46], [-5.16, 7.1, 14.79], [-7.55, 2.1, 14.84], [-2.68, 9.14, 14.92], [-7.19, 3.87, 15.25], [-2.95, 1.02, 15.48], [-6.92, 5.55, 15.82], [-3.31, 2.78, 15.89], [-0.92, 7.6, 15.94], [-4.28, 5.15, 16.27], [-0.18, 3.78, 16.36], [-5.53, 6.46, 16.49], [-6.15, 3.09, 16.56], [-6.56, 7.98, 16.57], [-1.56, 1.07, 16.61], [-4.2, 0.47, 16.7], [-4.52, 3.54, 16.8], [-4.06, 7.43, 17.03], [-8.2, 7.93, 17.07], [-3.96, 8.96, 17.75], [-8.29, 9.46, 17.79], [-0.28, 3.53, 18.02], [-8.44, 6.6, 18.12], [-5.79, 6.0, 18.21], [-2.33, 8.91, 18.25], [-1.91, 3.98, 18.26], [-1.29, 0.61, 18.33], [-4.42, 3.29, 18.46], [-0.04, 1.92, 18.55], [-5.16, 9.29, 18.88], [-7.55, 4.29, 18.93], [-2.68, 1.51, 19.0], [-7.19, 6.05, 19.34], [-2.95, 3.2, 19.57], [-6.92, 7.74, 19.9], [-3.31, 4.97, 19.98], [-0.92, 9.79, 20.03], [-4.28, 7.33, 20.36], [-0.18, 5.97, 20.44], [-5.53, 8.65, 20.57], [-6.15, 5.28, 20.64], [-6.56, 0.35, 20.66], [-1.56, 3.26, 20.7], [-4.2, 2.65, 20.79], [-4.52, 5.72, 20.88], [-4.06, 9.62, 21.12], [-8.2, 0.3, 21.16], [-3.96, 1.33, 21.84], [-8.29, 1.83, 21.87], [-0.36, 5.74, 22.09], [-8.43, 8.81, 22.25], [-5.81, 8.05, 22.23], [-2.33, 1.3, 22.35], [-1.99, 6.2, 22.32], [-1.28, 2.8, 22.44], [-4.46, 5.5, 22.56], [-0.05, 4.14, 22.6], [-5.1, 1.76, 23.0], [-7.72, 6.51, 23.14], [-2.67, 3.72, 23.11], [-7.1, 8.22, 23.42], [-3.03, 5.43, 23.65], [-6.8, 0.08, 23.82], [-3.31, 7.11, 24.32], [-0.84, 2.19, 24.16], [-4.1, 9.46, 24.03], [-16.91, 8.32, 24.7], [-5.37, 0.86, 24.62], [-6.02, 7.38, 24.67], [-6.52, 2.2, 25.12], [-1.44, 5.47, 24.63], [-4.15, 4.78, 24.92], [-4.53, 8.15, 25.1], [-4.0, 1.87, 25.34], [-8.23, 2.11, 25.46], [-3.93, 3.44, 25.98], [-8.28, 3.78, 26.14], [-16.81, 7.73, 26.25], [-8.61, 1.03, 26.6], [-5.39, 9.54, 26.02], [-2.21, 3.4, 26.27], [-1.48, 8.26, 26.57], [-1.11, 4.8, 26.14], [-4.08, 7.57, 26.81], [-16.72, 6.05, 26.5], [-4.8, 3.75, 27.32], [-8.25, 8.29, 27.87], [-2.18, 5.64, 27.31], [-2.55, 7.35, 27.61], [-15.55, 9.42, 7.09], [-15.14, 1.32, 7.41], [-11.68, 8.39, 7.43], [-9.32, 3.14, 7.51], [-12.72, 0.94, 8.18], [-8.51, 9.27, 8.17], [-14.01, 2.11, 8.53], [-14.43, 8.62, 8.23], [-15.06, 3.56, 8.43], [-10.56, 6.06, 8.5], [-11.99, 5.98, 8.61], [-12.73, 9.03, 8.46], [-12.61, 3.25, 8.56], [-16.8, 3.44, 8.72], [-12.35, 4.56, 9.61], [-16.89, 4.98, 9.51], [-8.73, 8.95, 9.84], [-16.85, 2.15, 9.91], [-14.23, 1.59, 10.14], [-10.85, 4.34, 10.34], [-10.34, 9.4, 10.08], [-9.81, 5.91, 10.19], [-12.78, 8.7, 10.15], [-8.56, 7.29, 10.16], [-13.65, 4.87, 10.62], [-16.01, 9.67, 10.78], [-11.11, 6.9, 10.95], [-15.7, 1.68, 11.2], [-11.42, 8.61, 11.37], [-15.41, 3.38, 11.74], [-11.83, 0.58, 11.79], [-9.35, 5.35, 11.86], [-12.76, 2.95, 12.18], [-8.7, 1.6, 12.27], [-14.01, 4.28, 12.41], [-14.65, 0.93, 12.51], [-15.05, 5.79, 12.46], [-10.04, 8.71, 12.52], [-12.69, 8.07, 12.58], [-13.0, 1.35, 12.71], [-12.53, 5.24, 12.95], [-16.67, 5.74, 12.99], [-12.44, 6.77, 13.66], [-16.77, 7.27, 13.7], [-8.76, 1.34, 13.94], [-16.92, 4.42, 14.04], [-14.27, 3.81, 14.12], [-10.8, 6.72, 14.16], [-10.39, 1.79, 14.18], [-9.77, 8.24, 14.25], [-12.9, 1.1, 14.38], [-8.52, 9.55, 14.46], [-13.64, 7.1, 14.79], [-16.03, 2.1, 14.84], [-11.16, 9.14, 14.92], [-15.66, 3.87, 15.25], [-11.42, 1.02, 15.48], [-15.4, 5.55, 15.82], [-11.79, 2.78, 15.89], [-9.4, 7.6, 15.94], [-12.75, 5.15, 16.27], [-8.66, 3.78, 16.36], [-14.01, 6.46, 16.49], [-14.63, 3.09, 16.56], [-15.04, 7.98, 16.57], [-10.03, 1.07, 16.61], [-12.68, 0.47, 16.7], [-13.0, 3.54, 16.8], [-12.53, 7.43, 17.03], [-16.67, 7.93, 17.07], [-12.44, 8.96, 17.75], [-16.77, 9.46, 17.79], [-8.76, 3.53, 18.02], [-16.92, 6.6, 18.12], [-14.27, 6.0, 18.21], [-10.8, 8.91, 18.25], [-10.39, 3.98, 18.26], [-9.77, 0.61, 18.33], [-12.9, 3.29, 18.46], [-8.52, 1.92, 18.55], [-13.64, 9.29, 18.88], [-16.03, 4.29, 18.93], [-11.16, 1.51, 19.0], [-15.66, 6.05, 19.34], [-11.42, 3.2, 19.57], [-15.4, 7.74, 19.9], [-11.79, 4.97, 19.98], [-9.4, 9.79, 20.03], [-12.75, 7.33, 20.36], [-8.66, 5.97, 20.44], [-14.01, 8.65, 20.57], [-14.63, 5.28, 20.64], [-15.04, 0.35, 20.66], [-10.03, 3.26, 20.7], [-12.68, 2.65, 20.79], [-13.0, 5.72, 20.88], [-12.53, 9.62, 21.12], [-16.67, 0.3, 21.16], [-12.44, 1.33, 21.84], [-16.77, 1.83, 21.87], [-8.82, 5.74, 22.11], [-16.93, 8.79, 22.21], [-14.29, 8.03, 22.2], [-10.8, 1.29, 22.34], [-10.46, 6.16, 22.33], [-9.75, 2.8, 22.44], [-12.96, 5.43, 22.55], [-8.52, 4.15, 22.62], [-13.57, 1.8, 22.98], [-16.17, 6.5, 23.06], [-11.15, 3.7, 23.11], [-15.61, 8.22, 23.35], [-11.53, 5.39, 23.64], [-15.26, 0.1, 23.73], [-11.86, 7.09, 24.19], [-9.32, 2.17, 24.16], [-12.6, 9.43, 23.94], [-8.49, 8.35, 24.86], [-13.84, 0.85, 24.55], [-14.58, 7.37, 24.59], [-14.96, 2.21, 25.07], [-10.01, 5.46, 24.68], [-12.65, 4.72, 24.93], [-13.07, 8.1, 24.98], [-12.45, 1.82, 25.28], [-16.66, 2.07, 25.42], [-12.46, 3.37, 25.97], [-16.71, 3.71, 26.19], [-8.82, 7.77, 26.37], [-0.04, 0.94, 26.53], [-13.86, 9.51, 25.93], [-10.74, 3.35, 26.37], [-10.51, 8.13, 26.48], [-9.72, 4.79, 26.21], [-12.97, 7.23, 26.56], [-8.53, 6.09, 26.67], [-13.4, 3.57, 27.3], [-15.83, 8.17, 27.6], [-10.94, 5.58, 27.35], [-11.58, 7.2, 27.55], [-1.91, 2.32, 38.88], [-3.61, 8.93, 38.99], [-1.91, 6.0, 38.49], [-3.6, 4.16, 38.01], [-3.61, 0.96, 37.25], [-1.91, 8.39, 37.12], [-1.91, 5.22, 35.96], [-3.6, 3.32, 35.67], [-1.91, 0.44, 35.43], [-3.6, 7.19, 35.27], [-1.88, 5.05, 33.12], [-3.59, 1.97, 32.96], [-1.92, 8.94, 32.57], [-3.56, 7.02, 32.4], [-3.41, 3.86, 31.31], [-1.98, 1.4, 31.07], [-1.96, 8.04, 30.15], [-3.72, 6.15, 30.02], [-1.92, 3.27, 29.37], [-3.65, 0.16, 29.4], [-5.3, 2.32, 38.88], [-7.0, 8.93, 38.99], [-5.3, 6.0, 38.49], [-6.99, 4.16, 38.01], [-7.0, 0.96, 37.25], [-5.3, 8.39, 37.12], [-5.3, 5.22, 35.96], [-7.0, 3.32, 35.67], [-5.3, 0.44, 35.43], [-6.99, 7.19, 35.27], [-5.3, 5.07, 33.08], [-7.01, 1.95, 32.86], [-5.29, 8.89, 32.63], [-6.96, 7.02, 32.31], [-7.22, 3.92, 31.28], [-5.22, 1.36, 31.12], [-5.38, 8.09, 30.24], [-6.98, 6.17, 29.84], [-5.3, 3.34, 29.68], [-6.88, 0.3, 29.4], [-8.69, 2.32, 38.88], [-10.39, 8.93, 38.99], [-8.69, 6.0, 38.49], [-10.38, 4.16, 38.01], [-10.39, 0.96, 37.25], [-8.7, 8.39, 37.12], [-8.69, 5.22, 35.96], [-10.39, 3.32, 35.67], [-8.69, 0.44, 35.43], [-10.39, 7.19, 35.27], [-8.71, 5.1, 33.12], [-10.46, 1.91, 32.8], [-8.71, 8.85, 32.42], [-10.52, 7.03, 32.39], [-10.17, 3.88, 31.28], [-8.71, 1.4, 31.04], [-8.55, 8.17, 29.88], [-10.19, 6.18, 30.04], [-8.68, 3.23, 29.3], [-10.39, 0.22, 29.31], [-12.08, 2.32, 38.88], [-13.78, 8.93, 38.99], [-12.08, 6.0, 38.49], [-13.78, 4.16, 38.01], [-13.78, 0.96, 37.25], [-12.09, 8.39, 37.12], [-12.08, 5.22, 35.96], [-13.78, 3.32, 35.67], [-12.08, 0.44, 35.43], [-13.78, 7.19, 35.27], [-12.09, 5.0, 33.06], [-13.81, 1.96, 32.79], [-12.1, 8.96, 32.5], [-13.59, 6.97, 32.25], [-13.95, 3.87, 31.15], [-12.19, 1.35, 30.92], [-11.94, 8.0, 30.11], [-13.84, 6.27, 29.8], [-12.06, 3.4, 29.53], [-13.73, 0.12, 29.2], [-15.47, 2.32, 38.88], [-0.22, 8.93, 38.99], [-15.47, 6.0, 38.49], [-0.21, 4.16, 38.01], [-0.21, 0.96, 37.25], [-15.48, 8.39, 37.12], [-15.47, 5.22, 35.96], [-0.21, 3.32, 35.67], [-15.47, 0.44, 35.43], [-0.21, 7.19, 35.27], [-15.47, 5.12, 32.98], [-0.13, 1.9, 32.76], [-15.45, 8.75, 32.2], [-0.34, 7.01, 32.26], [-0.27, 3.91, 31.24], [-15.38, 1.34, 30.9], [-15.71, 8.17, 29.58], [-0.26, 6.15, 29.83], [-15.54, 3.27, 29.29], [-0.38, 0.28, 29.32]], "relaxed_positions_A": [[-7.07, 9.42, 7.09], [-6.66, 1.32, 7.41], [-3.2, 8.39, 7.43], [-0.84, 3.14, 7.51], [-4.24, 0.94, 8.18], [-0.03, 9.27, 8.17], [-5.54, 2.11, 8.53], [-5.95, 8.62, 8.23], [-6.58, 3.56, 8.43], [-2.08, 6.06, 8.5], [-3.52, 5.98, 8.61], [-4.25, 9.03, 8.46], [-4.14, 3.25, 8.56], [-8.32, 3.44, 8.72], [-3.87, 4.56, 9.61], [-8.42, 4.98, 9.51], [-0.25, 8.95, 9.84], [-8.37, 2.15, 9.91], [-5.76, 1.59, 10.14], [-2.38, 4.34, 10.34], [-1.86, 9.4, 10.08], [-1.33, 5.91, 10.19], [-4.3, 8.7, 10.15], [-0.08, 7.29, 10.16], [-5.17, 4.87, 10.62], [-7.53, 9.67, 10.78], [-2.63, 6.9, 10.95], [-7.23, 1.68, 11.2], [-2.94, 8.61, 11.37], [-6.94, 3.38, 11.74], [-3.35, 0.58, 11.79], [-0.87, 5.35, 11.86], [-4.28, 2.95, 12.18], [-0.22, 1.6, 12.27], [-5.53, 4.28, 12.41], [-6.17, 0.93, 12.51], [-6.58, 5.79, 12.46], [-1.56, 8.71, 12.52], [-4.21, 8.07, 12.58], [-4.52, 1.35, 12.71], [-4.06, 5.24, 12.95], [-8.2, 5.74, 12.99], [-3.96, 6.77, 13.66], [-8.29, 7.27, 13.7], [-0.28, 1.34, 13.94], [-8.44, 4.42, 14.04], [-5.79, 3.81, 14.12], [-2.33, 6.72, 14.16], [-1.91, 1.79, 14.18], [-1.29, 8.24, 14.25], [-4.42, 1.1, 14.38], [-0.04, 9.55, 14.46], [-5.16, 7.1, 14.79], [-7.55, 2.1, 14.84], [-2.68, 9.14, 14.92], [-7.19, 3.87, 15.25], [-2.95, 1.02, 15.48], [-6.92, 5.55, 15.82], [-3.31, 2.78, 15.89], [-0.92, 7.6, 15.94], [-4.28, 5.15, 16.27], [-0.18, 3.78, 16.36], [-5.53, 6.46, 16.49], [-6.15, 3.09, 16.56], [-6.56, 7.98, 16.57], [-1.56, 1.07, 16.61], [-4.2, 0.47, 16.7], [-4.52, 3.54, 16.8], [-4.06, 7.43, 17.03], [-8.2, 7.93, 17.07], [-3.96, 8.96, 17.75], [-8.29, 9.46, 17.79], [-0.28, 3.53, 18.02], [-8.44, 6.6, 18.12], [-5.79, 6.0, 18.21], [-2.33, 8.91, 18.25], [-1.91, 3.98, 18.26], [-1.29, 0.61, 18.33], [-4.42, 3.29, 18.46], [-0.04, 1.92, 18.55], [-5.16, 9.29, 18.88], [-7.55, 4.29, 18.93], [-2.68, 1.51, 19.0], [-7.19, 6.05, 19.34], [-2.95, 3.2, 19.57], [-6.92, 7.74, 19.9], [-3.31, 4.97, 19.98], [-0.92, 9.79, 20.03], [-4.28, 7.33, 20.36], [-0.18, 5.97, 20.44], [-5.53, 8.65, 20.57], [-6.15, 5.28, 20.64], [-6.56, 0.35, 20.66], [-1.56, 3.26, 20.7], [-4.2, 2.65, 20.79], [-4.52, 5.72, 20.88], [-4.06, 9.62, 21.12], [-8.2, 0.3, 21.16], [-3.96, 1.33, 21.84], [-8.29, 1.83, 21.87], [-0.36, 5.73, 22.09], [-8.42, 8.81, 22.25], [-5.8, 8.04, 22.22], [-2.33, 1.3, 22.35], [-1.99, 6.19, 22.33], [-1.28, 2.8, 22.43], [-4.46, 5.5, 22.56], [-0.05, 4.14, 22.6], [-5.1, 1.75, 23.01], [-7.74, 6.52, 23.15], [-2.67, 3.72, 23.11], [-7.09, 8.21, 23.41], [-3.03, 5.42, 23.65], [-6.81, 0.09, 23.79], [-3.31, 7.1, 24.33], [-0.83, 2.2, 24.15], [-4.1, 9.45, 24.02], [-16.93, 8.3, 24.67], [-5.37, 0.85, 24.62], [-6.02, 7.35, 24.65], [-6.51, 2.2, 25.12], [-1.45, 5.45, 24.64], [-4.14, 4.77, 24.92], [-4.53, 8.13, 25.09], [-4.01, 1.85, 25.33], [-8.22, 2.1, 25.45], [-3.95, 3.43, 25.98], [-8.29, 3.76, 26.14], [-16.8, 7.69, 26.21], [-8.61, 0.99, 26.58], [-5.37, 9.53, 26.03], [-2.22, 3.38, 26.28], [-1.43, 8.24, 26.6], [-1.11, 4.76, 26.14], [-4.04, 7.57, 26.8], [-16.7, 6.02, 26.46], [-4.84, 3.75, 27.3], [-8.28, 8.25, 27.87], [-2.13, 5.62, 27.34], [-2.53, 7.33, 27.62], [-15.55, 9.42, 7.09], [-15.14, 1.32, 7.41], [-11.68, 8.39, 7.43], [-9.32, 3.14, 7.51], [-12.72, 0.94, 8.18], [-8.51, 9.27, 8.17], [-14.01, 2.11, 8.53], [-14.43, 8.62, 8.23], [-15.06, 3.56, 8.43], [-10.56, 6.06, 8.5], [-11.99, 5.98, 8.61], [-12.73, 9.03, 8.46], [-12.61, 3.25, 8.56], [-16.8, 3.44, 8.72], [-12.35, 4.56, 9.61], [-16.89, 4.98, 9.51], [-8.73, 8.95, 9.84], [-16.85, 2.15, 9.91], [-14.23, 1.59, 10.14], [-10.85, 4.34, 10.34], [-10.34, 9.4, 10.08], [-9.81, 5.91, 10.19], [-12.78, 8.7, 10.15], [-8.56, 7.29, 10.16], [-13.65, 4.87, 10.62], [-16.01, 9.67, 10.78], [-11.11, 6.9, 10.95], [-15.7, 1.68, 11.2], [-11.42, 8.61, 11.37], [-15.41, 3.38, 11.74], [-11.83, 0.58, 11.79], [-9.35, 5.35, 11.86], [-12.76, 2.95, 12.18], [-8.7, 1.6, 12.27], [-14.01, 4.28, 12.41], [-14.65, 0.93, 12.51], [-15.05, 5.79, 12.46], [-10.04, 8.71, 12.52], [-12.69, 8.07, 12.58], [-13.0, 1.35, 12.71], [-12.53, 5.24, 12.95], [-16.67, 5.74, 12.99], [-12.44, 6.77, 13.66], [-16.77, 7.27, 13.7], [-8.76, 1.34, 13.94], [-16.92, 4.42, 14.04], [-14.27, 3.81, 14.12], [-10.8, 6.72, 14.16], [-10.39, 1.79, 14.18], [-9.77, 8.24, 14.25], [-12.9, 1.1, 14.38], [-8.52, 9.55, 14.46], [-13.64, 7.1, 14.79], [-16.03, 2.1, 14.84], [-11.16, 9.14, 14.92], [-15.66, 3.87, 15.25], [-11.42, 1.02, 15.48], [-15.4, 5.55, 15.82], [-11.79, 2.78, 15.89], [-9.4, 7.6, 15.94], [-12.75, 5.15, 16.27], [-8.66, 3.78, 16.36], [-14.01, 6.46, 16.49], [-14.63, 3.09, 16.56], [-15.04, 7.98, 16.57], [-10.03, 1.07, 16.61], [-12.68, 0.47, 16.7], [-13.0, 3.54, 16.8], [-12.53, 7.43, 17.03], [-16.67, 7.93, 17.07], [-12.44, 8.96, 17.75], [-16.77, 9.46, 17.79], [-8.76, 3.53, 18.02], [-16.92, 6.6, 18.12], [-14.27, 6.0, 18.21], [-10.8, 8.91, 18.25], [-10.39, 3.98, 18.26], [-9.77, 0.61, 18.33], [-12.9, 3.29, 18.46], [-8.52, 1.92, 18.55], [-13.64, 9.29, 18.88], [-16.03, 4.29, 18.93], [-11.16, 1.51, 19.0], [-15.66, 6.05, 19.34], [-11.42, 3.2, 19.57], [-15.4, 7.74, 19.9], [-11.79, 4.97, 19.98], [-9.4, 9.79, 20.03], [-12.75, 7.33, 20.36], [-8.66, 5.97, 20.44], [-14.01, 8.65, 20.57], [-14.63, 5.28, 20.64], [-15.04, 0.35, 20.66], [-10.03, 3.26, 20.7], [-12.68, 2.65, 20.79], [-13.0, 5.72, 20.88], [-12.53, 9.62, 21.12], [-16.67, 0.3, 21.16], [-12.44, 1.33, 21.84], [-16.77, 1.83, 21.87], [-8.83, 5.75, 22.1], [-16.93, 8.79, 22.21], [-14.29, 8.04, 22.2], [-10.8, 1.29, 22.34], [-10.46, 6.17, 22.32], [-9.75, 2.8, 22.44], [-12.96, 5.43, 22.54], [-8.53, 4.15, 22.61], [-13.58, 1.78, 22.98], [-16.17, 6.49, 23.05], [-11.16, 3.69, 23.11], [-15.62, 8.21, 23.34], [-11.53, 5.38, 23.63], [-15.27, 0.09, 23.76], [-11.86, 7.08, 24.19], [-9.31, 2.18, 24.15], [-12.61, 9.43, 23.93], [-8.47, 8.35, 24.86], [-13.83, 0.85, 24.55], [-14.6, 7.38, 24.6], [-14.96, 2.2, 25.07], [-10.02, 5.46, 24.68], [-12.65, 4.72, 24.92], [-13.07, 8.08, 24.97], [-12.45, 1.82, 25.27], [-16.65, 2.05, 25.41], [-12.48, 3.37, 25.97], [-16.71, 3.67, 26.21], [-8.84, 7.75, 26.34], [-0.02, 0.88, 26.48], [-13.82, 9.5, 25.94], [-10.75, 3.34, 26.37], [-10.52, 8.14, 26.47], [-9.72, 4.77, 26.2], [-12.98, 7.22, 26.56], [-8.52, 6.08, 26.64], [-13.43, 3.59, 27.27], [-15.8, 8.13, 27.56], [-10.93, 5.58, 27.34], [-11.59, 7.19, 27.54], [-1.91, 2.28, 38.96], [-3.61, 8.9, 39.07], [-1.91, 5.97, 38.57], [-3.6, 4.13, 38.1], [-3.6, 0.92, 37.33], [-1.91, 8.35, 37.2], [-1.91, 5.18, 36.05], [-3.6, 3.28, 35.75], [-1.91, 0.4, 35.51], [-3.6, 7.16, 35.35], [-1.88, 5.01, 33.17], [-3.56, 1.93, 32.98], [-1.89, 8.91, 32.66], [-3.55, 6.99, 32.47], [-3.45, 3.84, 31.34], [-1.9, 1.35, 31.12], [-2.01, 8.03, 30.23], [-3.74, 6.14, 30.06], [-1.91, 3.25, 29.43], [-3.64, 0.15, 29.47], [-5.3, 2.28, 38.96], [-7.0, 8.9, 39.07], [-5.3, 5.97, 38.57], [-6.99, 4.13, 38.1], [-6.99, 0.92, 37.33], [-5.3, 8.35, 37.2], [-5.3, 5.18, 36.05], [-6.99, 3.28, 35.75], [-5.3, 0.4, 35.51], [-6.99, 7.16, 35.35], [-5.3, 5.05, 33.13], [-7.03, 1.95, 32.94], [-5.27, 8.88, 32.69], [-6.93, 6.99, 32.36], [-7.19, 3.91, 31.34], [-5.29, 1.32, 31.2], [-5.4, 8.1, 30.29], [-7.0, 6.16, 29.9], [-5.3, 3.28, 29.69], [-6.85, 0.3, 29.39], [-8.69, 2.28, 38.96], [-10.39, 8.9, 39.07], [-8.69, 5.97, 38.57], [-10.38, 4.13, 38.1], [-10.39, 0.92, 37.33], [-8.69, 8.35, 37.2], [-8.69, 5.18, 36.05], [-10.38, 3.28, 35.75], [-8.69, 0.4, 35.51], [-10.38, 7.16, 35.35], [-8.7, 5.1, 33.17], [-10.41, 1.91, 32.87], [-8.69, 8.84, 32.44], [-10.5, 7.0, 32.42], [-10.18, 3.87, 31.31], [-8.69, 1.37, 31.06], [-8.55, 8.18, 29.83], [-10.2, 6.18, 30.06], [-8.66, 3.21, 29.35], [-10.39, 0.21, 29.32], [-12.08, 2.28, 38.96], [-13.78, 8.9, 39.07], [-12.08, 5.97, 38.57], [-13.77, 4.13, 38.1], [-13.78, 0.92, 37.33], [-12.09, 8.35, 37.2], [-12.08, 5.18, 36.05], [-13.78, 3.28, 35.75], [-12.08, 0.4, 35.51], [-13.77, 7.16, 35.35], [-12.09, 5.0, 33.08], [-13.8, 1.95, 32.8], [-12.11, 8.91, 32.56], [-13.65, 6.95, 32.27], [-14.0, 3.89, 31.21], [-12.08, 1.32, 31.0], [-11.98, 8.0, 30.14], [-13.84, 6.22, 29.81], [-12.07, 3.36, 29.58], [-13.73, 0.18, 29.24], [-15.47, 2.28, 38.96], [-0.22, 8.9, 39.07], [-15.47, 5.97, 38.57], [-0.21, 4.13, 38.1], [-0.21, 0.92, 37.33], [-15.48, 8.35, 37.2], [-15.47, 5.18, 36.05], [-0.21, 3.28, 35.75], [-15.47, 0.4, 35.51], [-0.21, 7.16, 35.35], [-15.47, 5.09, 33.06], [-0.15, 1.9, 32.9], [-15.46, 8.76, 32.18], [-0.33, 6.98, 32.32], [-0.2, 3.87, 31.31], [-15.51, 1.35, 30.98], [-15.58, 8.22, 29.47], [-0.24, 6.19, 29.88], [-15.55, 3.24, 29.31], [-0.36, 0.25, 29.3]], "largest_force_eV_per_A": 0.348}, "notes_on_the_results": {"warnings": ["Alone, the slab of As₂O₅ has states deep in its gap, as a face that isn't fully reconstructed does. Its bare levels, the dipole and the work may therefore be far from a real surface's, and so may the line-up where the crystals hardly bond.", "Alone, the slab of As₂O₅ has rearranged, moving an atom of O by 1.6 Å. Its bare levels are that slab's, and the work is measured against it.", "Relaxation hadn't settled in the joined cell (0.35 eV/Å)."]}, "run_times": ["structure search with the learned potential PET-MAD and D3 (380 atoms): 2,280 s on 16 vCPUs (AMD EPYC).", "r²SCAN+rVV10 potentials and edges of a bulk crystal in our DFT code (28 atoms): 23 s on 16 vCPUs (Intel Xeon).", "HSE06 band edges of a bulk crystal in our DFT code (28 atoms): 14 s on 60 vCPUs (AMD EPYC).", "r²SCAN+rVV10 relaxation of a slab in our DFT code, 6 runs (100 to 380 atoms): 854 to 4,640 s each on 16 vCPUs (AMD EPYC, Intel Xeon).", "r²SCAN+rVV10 single point of a slab in our DFT code (380 atoms): 1,368 s on 60 vCPUs (Intel Xeon).", "r²SCAN+rVV10 single point of a slab in our DFT code, 2 runs (100 to 280 atoms): 133 to 408 s each on 16 vCPUs (AMD EPYC)."]}